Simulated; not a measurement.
{"reaction": "Ir(hfac)(CO)2 + Si2H6 → IrH(CO)2 + CF3C(O)CHC(CF3)OSiH2SiH3", "what": "Exchange of ligands in the gas: hfac on Ir changes places with H on the Si of Si2H6.", "abbreviations": {"hfac": "hexafluoroacetylacetonate, C5HO2F6"}, "about": "One reaction of two uncharged molecules in the gas. The first is a precursor for atomic layer or chemical vapour deposition, a fragment of one or the product of its earlier exchanges, and the other a co-reactant, etchant, by-product or radical that it may meet. Such reactions run where doses overlap, and are only analogues of those on a surface. The reaction was listed by rule, so the same pair may react faster in another way, and its molecules may never have been made. Each is taken as a monomer, though some, such as BH3 and many of Al's, dimerise. Formulas show which atoms are joined, and no multiple bonds.", "method": {"program": "PySCF 2.15.1, in Gaussian basis sets with density fitting. Elements beyond Kr have scalar-relativistic core potentials, and lighter ones no relativity.", "search": "The learned potential OrbMol-v2 searched each molecule's shapes, conformers and spins. It sought the path from random guesses with the bonds half made, and by drawing the free molecules together, and followed each saddle down on both sides. Isomers of one complex are taken to interconvert freely.", "structures": "The lowest few forms of each molecule and the lowest path's saddles were relaxed in ωB97X-D3(BJ), in def2-TZVP with def2-SVP on C and H. So were that path's intermediates, and the reactants' complex and the deepest one where the potential binds them by over 34 kJ/mol, in one whole spin. That functional also gave the harmonic vibrations (by finite differences), the dipoles, the Mayer bond orders and the Hirshfeld charges, whose free atoms are spherical, spin-restricted Hartree–Fock ones.", "energies": "Single points on those structures in def2-TZVPD, with no counterpoise correction. ωB97M-V is the main method, and each molecule has the spin that is lowest in it. Open shells are unrestricted, and so is a singlet saddle, pair's complex or molecule with a partly filled d shell, where ωB97X-D3(BJ) finds that lower. Those states were tested for stability only in that functional, from which the others start. The d⁰ molecules of Cr, Ru and Os were tested too, unless a doubt says otherwise, but are taken as open shells only where all four functionals prefer that by 8 kJ/mol or more, since exact exchange favours it. Other singlet molecules are restricted and untested. r²SCAN has no exact exchange, and usually puts barriers too low. Spin–orbit coupling is left out, but for the levels of free O, OH and halogen atoms, which are from separate first-order PBE0 runs in our DFT code.", "thermal_terms": "Ideal gases at 1 bar, of rigid rotors with unscaled harmonic vibrations, each in one conformer. The entropy of modes under about 100 cm⁻¹ is damped by Grimme's formula. All the methods share these terms."}, "known_errors": ["Against measurements on small molecules, ωB97M-V missed three of our five marks. Its reaction enthalpies are off by 7 kJ/mol on average (8%) in 27 cases with no transition metal, which passed, and by 20 (24%) in 14 with one, which missed. Its 16 rates of abstraction are off threefold on average, which passed. Its 12 other rates are off twentyfold, and their changes between like cases by 106%, which missed. The worst are its only two of transition metals: Ti(NMe2)4 with NH3 is ten million times too slow, for no known reason, and Fe(CO)4 with H2, which changes spin, 20,000 times too fast. Its 20 activation energies are off by 7 kJ/mol (42%), which missed. In that order CCSD(T), which lacks that Ti case, is off by 6%, 16%, elevenfold, eightfold and 21%. Four more cases have no calculated rate. Nearly all the rates are of silanes and germanes, and none is of Mo, W, Ru, Rh or Ir, nor of an exchange between centres, a silylation, an addition to an oxo or a transfer of O.", "In 47 random cases with a rate, most of them small, a separate search from other random starts gave one over ten times higher in 1 (2%), by 300,000 times, and over ten times lower in 2.", "DFT refines only the potential's lowest saddle for a stage, unless that fails. "], "molecules": {"Ir(hfac)(CO)2": {"spin": "singlet", "reacting_bonds": ["Ir–O 2.05 Å, order 0.44; summed over that group's 2 donor atoms, 0.88"], "charges_e": ["Ir +0.10"], "dipole_D": 0.32, "symmetry_number": 2}, "Si2H6": {"spin": "singlet", "reacting_bonds": ["Si–H 1.49 Å, order 0.95"], "charges_e": ["Si +0.20"], "dipole_D": 0.0, "symmetry_number": 6}, "IrH(CO)2": {"spin": "singlet", "reacting_bonds": ["Ir–H 1.54 Å, order 0.97"], "charges_e": ["Ir -0.01"], "dipole_D": 1.49, "symmetry_number": 1}, "CF3C(O)CHC(CF3)OSiH2SiH3": {"spin": "singlet", "reacting_bonds": ["Si–O 1.71 Å, order 0.90; summed over that group's 2 donor atoms, 0.97"], "charges_e": ["Si +0.30"], "dipole_D": 0.72, "symmetry_number": 1}}, "reaction_enthalpy_at_298_K_kJ_mol": {"ωB97M-V": 142.1, "PW6B95-D3(BJ)": 141.7, "PBE0-D3(BJ)": 149.5, "r²SCAN-D4": 159.0, "range": "17.3 kJ/mol, 12% of their mean size", "signs": "agree"}, "of_which_zero_point_kJ_mol": -0.7, "reaction_entropy_at_298_K_J_mol_K": 46.9, "ωB97M-V_reaction_free_energy_at_1_bar_kJ_mol": {"100 °C": 124.7, "200 °C": 120.1, "300 °C": 115.6, "400 °C": 111.0}, "paths": [{"whole_spin": "singlet", "tries": 152, "path": "The lowest found, which DFT didn't confirm whole, so it has no rate. A lower one may exist.", "stages": [{"imaginary_mode_cm-1": "84i", "enthalpy_over_the_free_reactants_at_298_K_kJ_mol": {"ωB97M-V": 51.4, "PW6B95-D3(BJ)": 59.1, "PBE0-D3(BJ)": 59.0, "r²SCAN-D4": 64.8, "range": "13.4 kJ/mol, 23% of their mean size", "signs": "agree"}, "of_which_zero_point_kJ_mol": 1.1, "entropy_at_298_K_J_mol_K": -159.1, "parting": ["Ir–O 2.06 Å, order 0.39; summed over that group's 2 donor atoms, 0.44", "Si–H 1.86 Å, order 0.32"], "forming": ["Ir–H 1.61 Å, order 0.64", "Si–O 3.20 Å, order 0.00"], "other_bonds_between_the_two": ["Ir–Si 2.39 Å, order 0.73"], "charge_on_the_first_reactants_atoms_e": -0.06, "structure_Å": "Ir 0.00 0.00 0.00; C 0.48 0.86 -1.56; O 0.81 1.40 -2.51; C -1.89 -0.43 -0.67; O -2.93 -0.65 -1.04; O -0.77 -2.75 -0.31; C -0.51 -3.49 0.63; C -0.30 -3.13 2.00; H -0.13 -3.93 2.72; C -0.35 -1.84 2.48; O -0.48 -0.73 1.86; C -0.24 -1.61 4.00; F -1.33 -0.98 4.45; F 0.83 -0.84 4.28; F -0.11 -2.75 4.69; C -0.45 -5.02 0.33; F -0.38 -5.26 -0.98; F -1.56 -5.61 0.81; F 0.61 -5.60 0.93; Si 2.43 -2.40 -1.20; H 1.58 -2.16 -2.38; H 2.06 -3.66 -0.52; H 3.85 -2.50 -1.63; Si 2.30 -0.59 0.29; H 3.30 0.43 -0.13; H 2.58 -0.98 1.69; H 1.18 0.81 0.74"}, {"no_saddle_in_DFT": "The potential has one between an intermediate that of the reacting bonds has only the old Ir–O and the new Ir–H and the products' complex. DFT converged one from it, but its descents didn't reach those minima.", "electronic_energy_of_the_potentials_saddle_over_the_free_reactants_kJ_mol": {"ωB97M-V": 97.2, "PW6B95-D3(BJ)": 95.4, "PBE0-D3(BJ)": 96.7, "r²SCAN-D4": 97.2, "range": "1.8 kJ/mol, 2% of their mean size", "signs": "agree"}}], "lowest_complexes_found": [{"what": "an intermediate that of the reacting bonds has only the old Ir–O and the new Ir–H", "enthalpy_over_the_free_reactants_at_298_K_kJ_mol": {"ωB97M-V": -54.1, "PW6B95-D3(BJ)": -36.3, "PBE0-D3(BJ)": -46.2, "r²SCAN-D4": -45.9, "range": "17.8 kJ/mol, 39% of their mean size", "signs": "agree"}, "entropy_at_298_K_J_mol_K": -161.7, "parting": ["Ir–O 2.08 Å, order 0.39; summed over that group's 2 donor atoms, 0.63", "Si–H 2.68 Å, order 0.07"], "forming": ["Ir–H 1.61 Å, order 0.83", "Si–O 3.13 Å, order 0.00; summed over that group's 2 donor atoms, 0.04"], "other_bonds_between_the_two": ["Ir–Si 2.36 Å, order 0.89"], "charge_on_the_first_reactants_atoms_e": 0.14}]}], "doubts": ["Some of these results are doubtful; see the notes after them."], "notes_on_the_results": {"doubts": ["On the potential the singlet saddle's descent towards the reactants stops in a strained form, about 38 kJ/mol over them. The way between the two wasn't sought, so the barrier may be higher."]}, "run_times": ["search over shapes, conformers and spins, with the learned potential OrbMol-v2, 4 runs (6 to 21 atoms): 16 to 103 s each on 4 vCPUs (AMD EPYC, Intel Xeon).", "ωB97X-D3(BJ) relaxations and vibrations, and single points in four functionals, in PySCF (19 atoms): 2,594 s on 32 vCPUs (AMD EPYC).", "ωB97X-D3(BJ) relaxations and vibrations, and single points in four functionals, in PySCF (8 atoms): 60 s on 4 vCPUs (AMD EPYC).", "ωB97X-D3(BJ) relaxations and vibrations, and single points in four functionals, in PySCF, 2 runs (6 to 21 atoms): 769 to 3,256 s each on 16 vCPUs (AMD EPYC).", "search for a reaction's path, with the learned potential OrbMol-v2, 2 runs (27 atoms): 1,284 to 1,641 s each on 16 vCPUs (AMD EPYC).", "ωB97X-D3(BJ) saddle search and vibrations, and single points in four functionals, in PySCF, 2 runs (27 atoms): 8,797 to 51,056 s each on 32 vCPUs (AMD EPYC).", "ωB97X-D3(BJ) relaxation of a complex, its vibrations, and single points in four functionals, in PySCF (27 atoms): 9,676 s on 32 vCPUs (AMD EPYC)."]}